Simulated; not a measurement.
{"material": "Pnma Ni₂Si(001) on P2/c ScNbO₄(110)", "family": "metals on semiconductors and insulators", "design": {"substrate": "ScNbO4", "film": "Ni2Si", "fit": 1}, "method": "One abrupt interface between two stoichiometric slabs in vacuum, at 0 K, with the film strained to the substrate. Indices are on the axes of each space group's standard setting. Each crystal was relaxed beforehand in r²SCAN+rVV10 in VASP. The learned potential PET-MAD ranked its faces and endings, and with D3 chose the arrangement, and but for magnetic metals and some other magnets set the film's thinning and inner displacements and each slab's far face, which DFT holds as they are. r²SCAN+rVV10 in our DFT code (PAW, 480 eV, dipole correction) relaxed up to 6 Å on each side of the interface, and the same atoms of each slab alone, for up to three pairs of endings. The values are those of the pair with the highest work of separation less the cost of its two cuts, which is the potential's less what the bare slabs gain in DFT. Band edges are those of the unstrained bulk crystals in HSE06, plus any spin–orbit shift from r²SCAN in VASP, lined up by the atoms' potentials in each slab's middle, and followed to the interface along any field there.", "check_against_measurements": {"summary": "The barriers were compared with published measurements on 249 pairs, whatever face was measured and with a pair's two barriers related by its measured gap, and were 0.45 eV off for electrons and 0.53 for holes (root mean square), with the largest misses on wide gaps. Their differences between two substrates under one metal beat predicting none, though for electrons only narrowly without the gaps of over 5 eV, but those between two metals on one substrate didn't: they were 0.44 eV off against 0.38, though 70% of those measured at 0.2 eV or more had the right sign. The works were compared with those of 62 pairs, mostly from liquid drops on ceramics or glass and then raised by 28% (the median by which the solid metals' calculated surface energies exceed their liquids' measured surface tensions), and were 0.76 J/m² too high on average, most of all on nitrides, SiC and diamond, and their differences were worse than predicting none (1.04 against 0.54 J/m²). The dipole is unchecked. Where two metals' barriers were calculated to differ by 0.65 eV or more, the measured difference was typically a third of that, so a ranking of metals is the calculation's, and may not hold in real contacts. The 25 electron barriers that were calculated at 0.6 eV or less, with 1.5 eV or more for holes, were 0.5 eV too low on average. About a fifth of the library was added after this comparison: most of its magnets, ordered alloys and semimetals, every crystal of over 24 atoms, and those with Pr, Nd or a noble gas. Eleven electron barriers with those metals, seven of them Cr's, were then 0.77 eV off, or 0.43 without Cr on BN, which was 2.2 eV too low. Three more were stopped unfinished.", "properties": {"electron barrier": {"bar": "missed, with an error in a change of substrate of 0.63 eV, against a bar of 0.40 and 1.31 for predicting no change", "least_change_taken_as_resolved": "0.65 eV"}, "hole barrier": {"bar": "missed, with an error in a change of substrate of 0.80 eV, against a bar of 0.40 and 1.71 for predicting no change", "least_change_taken_as_resolved": "0.8 eV"}}, "failed": {"a barrier's change between two metals on one substrate": "an error of 0.44 eV, against a bar of 0.40 and 0.38 for predicting no change", "work of separation": "an error in a change of 1.04 J/m², against a bar of 0.45 and 0.54 for predicting no change"}}, "known_limit": "Against measurements of liquid metals on crystals with a gap, this method's works of separation did worse than predicting no change. They are those of ideal, clean faces, and can be many times the measured ones, above all on diamond, SiC and nitrides.", "warnings": ["Nothing tests how far the two crystals would react in time, or whether this interface could be grown. Other faces, endings or oxygen contents can give very different values."], "substrate": {"formula": "ScNbO4", "space_group": "P2/c", "lattice_lengths_A": [4.818, 5.673, 5.089], "face": "(110)", "cells_in_the_ending": 1, "outer_planes_before_relaxing": "ScNbO₂, O₂ at 0.8 Å, O₂ at 2.0 Å, ScNbO₂ at 2.7 Å", "on_the_relaxed_bare_face": "each element's outermost atom lies at a depth of 0.0 Å for O, 0.6 Å for Sc and 0.7 Å for Nb", "hse06_gap_eV": 5.14, "r2scan_rvv10_gap_without_spin_orbit_coupling_eV": 4.0, "spin_orbit_coupling_included": true, "bare_ionisation_energy_eV": 8.0, "bare_electron_affinity_eV": 2.86}, "film": {"formula": "Ni2Si", "space_group": "Pnma", "lattice_lengths_A": [4.913, 3.698, 6.996], "face": "(001)", "cells_in_the_ending": 1, "outer_planes_before_relaxing": "Ni, Si at 0.4 Å, Ni at 1.0 Å, Ni at 1.6 Å", "on_the_relaxed_bare_face": "each element's outermost atom lies at a depth of 0.0 Å for Ni and 0.2 Å for Si", "note": "The lattice lengths are the unstrained crystal's, and the bare levels the strained film's.", "bare_work_function_eV": 4.54}, "fit": "2 cells of Ni₂Si(001) on 1 of ScNbO₄(110), with [100] along [001], in 37.9 Å² and 108 atoms; the film is strained by +3.7% and +0.5% in the plane and −1.3% along its normal", "values": {"electron_barrier_eV": 1.25, "hole_barrier_eV": 3.89, "work_of_separation_J_per_m2": 1.86, "shortest_distance_across_A": 1.67, "interface_dipole_eV": 0.42}, "standard_errors": {"work_of_separation_J_per_m2": 0.04, "electron_barrier_eV": 0.24, "hole_barrier_eV": 0.24, "interface_dipole_eV": 0.42, "shortest_distance_across_A": 0.01}, "definitions": {"electron_barrier_eV": "The substrate's conduction edge less the Fermi level.", "hole_barrier_eV": "The Fermi level less the substrate's valence edge.", "work_of_separation_J_per_m2": "The energy to part the interface into two relaxed slabs, with the film still strained.", "shortest_distance_across_A": "The shortest distance between an atom of the substrate and one of the film.", "interface_dipole_eV": "How far joining raises the film's levels against the substrate's, from where a common vacuum level puts them.", "standard_errors": "Rough allowances for tied endings, a field in a slab, charge in r²SCAN's bands or a semimetal's gap on the k-mesh. They aren't statistical, and leave out the method's own error."}, "search": ["the learned potential PET-MAD, with D3's dispersion, relaxed 48 placings of 3 pairs of endings, and has a work of separation of 2.01 J/m² for this one", "ScNbO₄ ends, before relaxing and in one cell of its face, in ScNbO₂, O₂ at 0.8 Å, O₂ at 2.0 Å, ScNbO₂ at 2.7 Å", "Ni₂Si ends, before relaxing and in one cell of its face, in Ni, Si at 0.4 Å, Ni at 1.0 Å, Ni at 1.6 Å"], "other_endings": ["in the same DFT with Ni₂Si ending in Si, Ni at 0.4 Å, Ni at 1.2 Å, Si at 1.6 Å, which ranks 0.07 J/m² behind: electron barrier 0.78 eV, hole barrier 4.36 eV, dipole +1.27 eV and work of separation 1.79 J/m², with a bare work function of 4.91 eV for Ni₂Si and Si–O nearest across (its joined cell's furthest atom, of Sc, moved 1.07 Å)", "in the same DFT with Ni₂Si ending in Ni, Si at 0.6 Å, Ni at 1.0 Å, Ni at 1.9 Å, which ranks 0.37 J/m² behind: electron barrier 0.86 eV, hole barrier 4.28 eV, dipole +1.04 eV and work of separation 1.38 J/m², with a bare work function of 4.76 eV for Ni₂Si and Si–O nearest across (its joined cell's furthest atom, of O, moved 0.91 Å)", "another pair of endings ties with the first, in this ranking or in the potential's alone, so its values could have come first"], "bonding": "shortest distance across 1.67 Å (Si–O, the film's atom first); contacts within 1.17 times their covalent radii and 0.7 Å of both atoms' shortest: Si–O 5.3 per nm² at 1.67–1.79 Å, Ni–O 5.3 per nm² at 1.91–2.00 Å, Ni–Nb 5.3 per nm² at 2.51–2.63 Å, Ni–Sc 2.6 per nm² at 2.78 Å", "structure": {"cell_A": [[5.089, 0.0, 0.0], [-0.096, 7.442, 0.0], [0.0, 0.0, 44.8]], "symbols": "O O Sc Nb O O O O Nb Sc O O O O Sc Nb O O O O Nb Sc O O O O Sc Nb O O O O Nb Sc O O O O Sc Nb O O O O Nb Sc O O O O Sc Nb O O O O Nb Sc O O Ni Si Ni Ni Si Ni Ni Si Ni Ni Si Ni Ni Si Ni Ni Si Ni Ni Si Ni Ni Si Ni Ni Si Ni Ni Si Ni Ni Si Ni Ni Si Ni Ni Si Ni Ni Si Ni Ni Si Ni Ni Si Ni", "substrate_atoms": 60, "positions_from_the_learned_potential_A": [[4.31, 4.29, 6.67], [3.83, 0.84, 6.61], [4.08, 6.29, 7.25], [3.82, 2.58, 7.35], [2.1, 2.98, 7.74], [0.76, 6.88, 7.85], [4.71, 2.3, 8.99], [3.1, 5.98, 8.98], [1.43, 6.91, 9.56], [1.4, 3.16, 9.61], [2.26, 1.18, 9.81], [0.5, 4.99, 9.85], [4.89, 7.29, 10.64], [3.15, 3.67, 10.69], [3.98, 1.62, 10.91], [3.97, 5.34, 10.92], [2.36, 6.35, 11.42], [0.61, 2.64, 11.54], [4.73, 5.28, 12.63], [3.02, 1.58, 12.72], [1.42, 2.6, 13.24], [1.37, 6.32, 13.24], [2.19, 4.3, 13.46], [0.48, 0.67, 13.49], [4.9, 2.95, 14.33], [3.09, 6.76, 14.36], [3.91, 4.74, 14.58], [3.96, 1.01, 14.59], [2.36, 2.04, 15.1], [0.55, 5.78, 15.2], [4.73, 0.96, 16.3], [2.93, 4.7, 16.39], [1.32, 5.72, 16.91], [1.37, 2.0, 16.91], [2.09, 7.42, 17.13], [0.38, 3.79, 17.17], [4.8, 6.06, 18.0], [3.09, 2.43, 18.04], [3.91, 0.42, 18.26], [3.86, 4.13, 18.26], [2.26, 5.16, 18.77], [0.55, 1.45, 18.87], [4.59, 4.01, 19.99], [3.0, 0.42, 20.13], [1.4, 1.46, 20.52], [1.15, 5.18, 20.47], [2.06, 3.19, 20.79], [0.27, 7.06, 20.88], [-0.02, 1.84, 21.89], [2.88, 5.6, 21.54], [3.77, 3.53, 22.05], [3.76, 7.16, 22.05], [2.57, 1.13, 22.43], [0.12, 5.05, 22.39], [4.93, 7.34, 23.81], [2.24, 3.57, 23.61], [1.22, 5.16, 23.95], [1.08, 1.72, 23.71], [2.56, 6.44, 23.8], [4.76, 3.22, 24.07], [4.14, 1.47, 38.19], [1.78, 1.48, 37.97], [0.44, 7.06, 37.28], [2.92, 7.06, 36.86], [4.29, 1.49, 36.05], [1.54, 1.48, 35.71], [4.86, 7.08, 34.88], [2.09, 7.07, 34.56], [3.44, 1.5, 33.89], [0.89, 1.5, 33.27], [4.61, 7.06, 32.65], [2.32, 7.09, 32.29], [4.08, 1.49, 31.45], [1.79, 1.52, 31.09], [0.41, 7.08, 30.46], [2.95, 7.08, 29.85], [4.28, 1.51, 29.17], [1.5, 1.5, 28.89], [4.77, 7.1, 27.98], [2.04, 7.1, 27.71], [3.47, 1.53, 26.89], [0.87, 1.5, 26.51], [4.68, 7.21, 25.56], [2.37, 7.12, 25.57], [4.09, 5.2, 38.19], [1.73, 5.2, 37.97], [0.49, 3.34, 37.28], [2.97, 3.34, 36.86], [4.24, 5.21, 36.05], [1.49, 5.2, 35.71], [4.91, 3.35, 34.88], [2.14, 3.35, 34.56], [3.39, 5.22, 33.89], [0.84, 5.22, 33.27], [4.66, 3.34, 32.65], [2.37, 3.37, 32.29], [4.03, 5.21, 31.45], [1.74, 5.24, 31.09], [0.46, 3.37, 30.46], [3.02, 3.37, 29.87], [4.25, 5.24, 29.17], [1.44, 5.23, 28.84], [4.87, 3.37, 28.0], [2.15, 3.36, 27.75], [3.37, 5.22, 26.95], [0.7, 5.29, 26.42], [4.57, 3.33, 25.72], [2.25, 3.39, 25.6]], "relaxed_positions_A": [[4.31, 4.29, 6.67], [3.83, 0.84, 6.61], [4.08, 6.29, 7.25], [3.82, 2.58, 7.35], [2.1, 2.98, 7.74], [0.76, 6.88, 7.85], [4.71, 2.3, 8.99], [3.1, 5.98, 8.98], [1.43, 6.91, 9.56], [1.4, 3.16, 9.61], [2.26, 1.18, 9.81], [0.5, 4.99, 9.85], [4.89, 7.29, 10.64], [3.15, 3.67, 10.69], [3.98, 1.62, 10.91], [3.97, 5.34, 10.92], [2.36, 6.35, 11.42], [0.61, 2.64, 11.54], [4.73, 5.28, 12.63], [3.02, 1.58, 12.72], [1.42, 2.6, 13.24], [1.37, 6.32, 13.24], [2.19, 4.3, 13.46], [0.48, 0.67, 13.49], [4.9, 2.95, 14.33], [3.09, 6.76, 14.36], [3.91, 4.74, 14.58], [3.96, 1.01, 14.59], [2.36, 2.04, 15.1], [0.55, 5.78, 15.2], [4.73, 0.96, 16.3], [2.93, 4.7, 16.39], [1.32, 5.72, 16.91], [1.37, 2.0, 16.91], [2.09, 7.42, 17.13], [0.38, 3.79, 17.17], [4.8, 6.06, 18.0], [3.09, 2.43, 18.04], [3.91, 0.42, 18.26], [3.86, 4.13, 18.26], [2.26, 5.16, 18.77], [0.55, 1.45, 18.87], [4.59, 4.0, 19.97], [3.01, 0.42, 20.11], [1.41, 1.43, 20.53], [1.15, 5.16, 20.5], [2.07, 3.17, 20.8], [0.3, 7.04, 20.87], [-0.01, 1.82, 21.91], [2.89, 5.6, 21.51], [3.77, 3.51, 22.1], [3.79, 7.13, 22.07], [2.58, 1.09, 22.44], [0.11, 5.03, 22.37], [5.02, 7.27, 23.8], [2.25, 3.58, 23.61], [1.23, 5.2, 23.95], [1.11, 1.74, 23.74], [2.65, 6.4, 23.82], [4.77, 3.24, 24.08], [4.1, 1.47, 38.21], [1.73, 1.48, 37.99], [0.4, 7.06, 37.31], [2.88, 7.06, 36.88], [4.25, 1.48, 36.07], [1.5, 1.48, 35.73], [4.82, 7.07, 34.91], [2.05, 7.07, 34.59], [3.39, 1.5, 33.91], [0.85, 1.5, 33.29], [4.57, 7.06, 32.68], [2.28, 7.09, 32.31], [4.04, 1.49, 31.47], [1.75, 1.52, 31.11], [0.37, 7.08, 30.52], [2.92, 7.08, 29.84], [4.26, 1.51, 29.19], [1.47, 1.5, 28.9], [4.75, 7.11, 27.99], [2.01, 7.11, 27.71], [3.48, 1.55, 26.87], [0.87, 1.52, 26.5], [4.76, 7.2, 25.57], [2.44, 7.12, 25.58], [4.05, 5.19, 38.21], [1.69, 5.2, 37.99], [0.44, 3.34, 37.31], [2.93, 3.33, 36.88], [4.2, 5.2, 36.07], [1.45, 5.2, 35.73], [4.86, 3.35, 34.91], [2.1, 3.35, 34.59], [3.35, 5.22, 33.91], [0.8, 5.22, 33.29], [4.62, 3.34, 32.68], [2.33, 3.37, 32.31], [3.99, 5.21, 31.47], [1.7, 5.24, 31.11], [0.43, 3.37, 30.52], [2.98, 3.36, 29.86], [4.23, 5.24, 29.2], [1.41, 5.23, 28.86], [4.84, 3.38, 28.03], [2.07, 3.36, 27.74], [3.35, 5.22, 27.01], [0.7, 5.29, 26.41], [4.61, 3.36, 25.74], [2.27, 3.43, 25.61]], "largest_force_eV_per_A": 0.052}, "run_times": ["structure search with the learned potential PET-MAD and D3 (108 atoms): 295 s on 16 vCPUs (AMD EPYC).", "r²SCAN+rVV10 potentials and edges of a bulk crystal in our DFT code (12 atoms): 5 s on 16 vCPUs (AMD EPYC).", "HSE06 band edges of a bulk crystal in our DFT code (12 atoms): 7 s on 16 vCPUs (AMD EPYC).", "r²SCAN+rVV10 relaxation of a slab in our DFT code, 7 runs (48 to 108 atoms): 47 to 780 s each on 16 vCPUs (Intel Xeon).", "r²SCAN+rVV10 single point of a slab in our DFT code, 7 runs (48 to 108 atoms): 49 to 399 s each on 16 vCPUs (Intel Xeon)."]}